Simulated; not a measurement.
{"formula": "BaAgZr2F11", "space_group": "I4_1/a", "property": "effective masses", "method": {"name": "r²SCAN without spin–orbit coupling or phonons, as the bare bands' conductivity masses, averaged over each edge's carriers at 300 K", "program": "The DFT code and BoltzTraP2 26.3.1"}, "notes": ["A carrier's mass is the harmonic mean over directions.", "The distance to the next band is the least at one k-point, among the states within 0.1 eV of the edge.", "A density-of-states mass gives the effective density of states at 300 K, and can lie under the conductivity mass where a band isn't parabolic.", "Spin–orbit coupling splits a degenerate valence top, and can make the holes' density-of-states mass lighter.", "Values are capped at 50 mₑ. A heavier mass is only rough, and the interpolation's noise can make it far too light.", "The remaining notes are on the crystal's structure and ground state.", "r²SCAN puts Cu's and Ag's filled d levels too high, so such a compound's gap is typically 1 to 2 eV too narrow, and can close."], "caution": "Some of these results are doubtful; see the notes after them.", "structure": {"origin_choice": 2, "cell": {"a": 8.228, "c": 24.222}, "sites": [["Ag", "8e", 0, 0.25, 0.0042], ["Ba", "8e", 0, 0.25, 0.5373], ["Zr", "16f", 0.1407, 0.0351, 0.8739], ["F", "8e", 0, 0.25, 0.372], ["F", "16f", 0.0695, 0.0436, 0.0764], ["F", "16f", 0.0714, 0.036, 0.1738], ["F", "16f", 0.1077, 0.4327, 0.4516], ["F", "16f", 0.123, 0.4452, 0.2999], ["F", "16f", 0.1148, 0.4418, 0.6282]], "relaxed_in": "r²SCAN", "starting_structure": "a guess, made by putting other elements into another crystal's structure, and relaxing or resizing it with learned potentials"}, "values": {"electron_mass_mₑ": 44, "electron_masses_by_direction_mₑ": {"in the ab plane": 31, "along c": "over 50"}, "electron_density_of_states_mass_mₑ": 23, "effective_density_of_conduction_states_at_300_K_per_cm3": 2.7e+21, "conduction_bottom_at": "Γ", "distance_to_the_next_conduction_band_eV": 0.0, "hole_mass_mₑ": "over 50", "hole_masses_by_direction_mₑ": {"in the ab plane": "over 50", "along c": "over 50"}, "hole_density_of_states_mass_mₑ": 30, "effective_density_of_valence_states_at_300_K_per_cm3": 4e+21, "valence_top_at": "Γ", "distance_to_the_next_valence_band_eV": 0.0}, "ground_state": {"method": "r²SCAN", "program": "dft", "energy_above_hull_meV_per_atom": 0, "magnetic_order": "none"}, "notes_on_the_results": {"notes": ["Electrons, whose edge lies at Γ: 30.9 mₑ in the ab plane and over 240 along c, with a harmonic mean of 43.5. Their density-of-states mass, with all bands and valleys, is 22.6 mₑ. Two bands meet at the edge, to within 5 meV.", "Holes, whose edge lies at Γ: 96 mₑ in the ab plane and 12000 along c, with a harmonic mean of 140. Their density-of-states mass, with all bands and valleys, is 29.6 mₑ. Two bands meet at the edge, to within 5 meV.", "The interpolation failed our checks on a uniform k-mesh of 75 points, so these masses are from one of 200, with any finer points near the band edges."], "on_the_method": {"known_error": "We have no test on bands as narrow as its electrons' and holes', whose masses depend strongly on the functional, and whose real carriers often hop as small polarons."}}, "run_times": {"this_property": ["r²SCAN single point with band energies, 10 runs (60 atoms, 16 k-points): from 8 s (bands at 2 k-points) to 3.9 min (bands at 320 k-points) on 16 vCPUs, summing to 18 min.", "BoltzTraP2, band interpolation and Boltzmann transport, 2 runs (60 atoms, 13 bands): 3 s (40 irreducible k-points) and 7 s (167 irreducible k-points) on 4 vCPUs.", "Together these used 4.7 vCPU-hours."]}}